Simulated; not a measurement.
{"material": "Cmcm YSi(010) on R-3 ZnGeO₃(0001)", "family": "metals on semiconductors and insulators", "design": {"substrate": "ZnGeO3", "film": "YSi", "fit": 1}, "method": "One abrupt interface between two stoichiometric slabs in vacuum, at 0 K, with the film strained to the substrate. Each crystal was relaxed beforehand in r²SCAN+rVV10 in VASP. The learned potential PET-MAD ranked its faces and endings, and with D3 chose the arrangement, and but for a ferromagnet set the film's thinning and inner displacements and each slab's far face, which DFT holds as they are. r²SCAN+rVV10 in our DFT code (PAW, 480 eV, dipole correction) relaxed up to 6 Å on each side of the interface, and the same atoms of each slab alone, for up to three pairs of endings. The values are those of the pair with the highest work of separation less what its two cuts cost in the potential. Band edges are those of the unstrained bulk crystals in HSE06, plus any spin–orbit shift from r²SCAN in VASP, lined up by the atoms' potentials in each slab's middle, and followed to the interface along any field there.", "check_against_measurements": {"summary": "The barriers were compared with published measurements on 249 pairs, whatever face was measured and with a pair's two barriers related by its measured gap, and were 0.45 eV off for electrons and 0.53 for holes (root mean square), with the largest misses on wide gaps. Their differences between two substrates under one metal beat predicting none, though for electrons only narrowly without the gaps of over 5 eV, but those between two metals on one substrate didn't: they were 0.44 eV off against 0.38, though 70% of those measured at 0.2 eV or more had the right sign. The works were compared with those of 62 pairs, mostly from liquid drops on ceramics or glass and then raised by 28% (the median by which the solid metals' calculated surface energies exceed their liquids' measured surface tensions), and were 0.76 J/m² too high on average, most of all on nitrides, SiC and diamond, and their differences were worse than predicting none (1.04 against 0.54 J/m²). The dipole is unchecked. Where two metals' barriers were calculated to differ by 0.65 eV or more, the measured difference was typically a third of that, so a ranking of metals is the calculation's, and may not hold in real contacts. The 25 electron barriers that were calculated at 0.6 eV or less, with 1.5 eV or more for holes, were 0.5 eV too low on average. About a fifth of the library was added after this comparison: most of its magnets, ordered alloys and semimetals, every crystal of over 24 atoms, and those with Pr, Nd or a noble gas. Eleven electron barriers with those metals, seven of them Cr's, were then 0.77 eV off, or 0.43 without Cr on BN, which was 2.2 eV too low. Three more were stopped unfinished.", "properties": {"electron barrier": {"bar": "missed, with an error in a change of substrate of 0.63 eV, against a bar of 0.40 and 1.31 for predicting no change", "least_change_taken_as_resolved": "0.65 eV"}, "hole barrier": {"bar": "missed, with an error in a change of substrate of 0.80 eV, against a bar of 0.40 and 1.71 for predicting no change", "least_change_taken_as_resolved": "0.8 eV"}}, "failed": {"a barrier's change between two metals on one substrate": "an error of 0.44 eV, against a bar of 0.40 and 0.38 for predicting no change", "work of separation": "an error in a change of 1.04 J/m², against a bar of 0.45 and 0.54 for predicting no change"}}, "known_limit": "Against measurements of liquid metals on crystals with a gap, this method's works of separation did worse than predicting no change. They are those of ideal, clean faces, and can be many times the measured ones, above all on diamond, SiC and nitrides. Our DFT code often warns that a k-mesh, which is shifted off Γ, lacks the crystal's symmetry. For 107 bulk crystals with that warning, the HSE06 gaps were within 0.1 eV of VASP's. Its effect on the slabs is untested.", "warnings": ["Nothing tests whether the two crystals would react, or whether this interface could be grown. Other faces, endings or oxygen contents can give very different values."], "caution": "Some of these results are doubtful; see the notes after them.", "substrate": {"formula": "ZnGeO3", "space_group": "R-3", "lattice_lengths_A": [4.965, 4.965, 13.788], "face": "(0001)", "cells_in_the_ending": 1, "outer_planes_before_relaxing": "Zn, O₃ at 0.8 Å, Ge₂ at 1.8 Å, O₃ at 2.9 Å", "hse06_gap_eV": 4.46, "spin_orbit_coupling_included": true, "bare_ionisation_energy_eV": 7.7, "bare_electron_affinity_eV": 3.24}, "film": {"formula": "YSi", "space_group": "Cmcm", "lattice_lengths_A": [4.276, 10.526, 3.837], "face": "(010)", "cells_in_the_ending": 1, "outer_planes_before_relaxing": "Y, Si at 0.7 Å, Si at 2.3 Å, Y at 3.0 Å", "bare_work_function_eV": 2.51}, "fit": "4 cells of YSi(010) on 3 of ZnGeO₃(0001), with [102] along [10-10], in 64.1 Å² and 168 atoms; the film is strained by +0.6% and −2.9% in the plane and +0.4% along its normal", "values": {"electron_barrier_eV": -0.22, "hole_barrier_eV": 4.68, "work_of_separation_J_per_m2": 2.03, "shortest_distance_across_A": 2.37, "interface_dipole_eV": -0.52}, "standard_errors": {"electron_barrier_eV": 0.22, "hole_barrier_eV": 0.22}, "definitions": {"electron_barrier_eV": "The substrate's conduction edge less the Fermi level.", "hole_barrier_eV": "The Fermi level less the substrate's valence edge.", "work_of_separation_J_per_m2": "The energy to part the interface into two relaxed slabs, with the film still strained.", "shortest_distance_across_A": "The shortest distance between an atom of the substrate and one of the film.", "interface_dipole_eV": "How far joining raises the film's levels against the substrate's, from where a common vacuum level puts them.", "standard_errors": "Rough allowances for tied endings, a field in a slab or charge in r²SCAN's bands. They aren't statistical, and leave out the method's own error."}, "search": ["the learned potential PET-MAD, with D3's dispersion, relaxed 32 placings, and has a work of separation of 2.19 J/m² for this one", "ZnGeO₃ ends, before relaxing and in one cell of its face, in Zn, O₃ at 0.8 Å, Ge₂ at 1.8 Å, O₃ at 2.9 Å", "YSi ends, before relaxing and in one cell of its face, in Y, Si at 0.7 Å, Si at 2.3 Å, Y at 3.0 Å"], "other_endings": [], "bonding": "shortest distance across 2.37 Å (Y–O, the film's atom first); contacts within 1.17 times their covalent radii and 0.7 Å of both atoms' shortest: Y–O 10.9 per nm² at 2.37–2.94 Å, Si–Zn 3.1 per nm² at 2.45–2.47 Å, Y–Zn 9.4 per nm² at 2.73–3.02 Å", "structure": {"cell_A": [[0.0, 8.6, 0.0], [-7.448, -4.3, 0.0], [0.0, 0.0, 46.08]], "symbols": "Zn O O O Ge Ge O O O Zn Zn O O O Ge Ge O O O Zn Zn O O O Ge Ge O O O Zn Zn O O O Ge Ge O O O Zn Zn O O O Ge Ge O O O Zn Zn O O O Ge Ge O O O Zn Zn O O O Ge Ge O O O Zn Zn O O O Ge Ge O O O Zn Zn O O O Ge Ge O O O Zn Zn O O O Ge Ge O O O Zn Zn O O O Ge Ge O O O Zn Zn O O O Ge Ge O O O Zn Y Si Si Y Y Si Si Y Y Si Si Y Y Si Si Y Y Si Si Y Y Si Si Y Y Si Si Y Y Si Si Y Y Si Si Y Y Si Si Y Y Si Si Y Y Si Si Y", "substrate_atoms": 120, "positions_from_the_learned_potential_A": [[-2.48, 4.3, 7.05], [-3.39, 2.68, 7.33], [-0.95, 1.6, 7.32], [-3.11, 0.02, 7.32], [-4.97, 2.87, 8.28], [-2.48, 1.43, 8.44], [-4.1, 1.6, 9.43], [-6.5, 2.75, 9.43], [-4.3, 4.25, 9.43], [-2.48, 4.3, 10.25], [-4.97, 2.87, 11.15], [-0.86, 1.25, 11.94], [-3.46, 0.12, 11.94], [-3.13, 2.93, 11.94], [-2.48, 1.43, 12.84], [-2.48, 4.3, 13.14], [-1.62, 0.19, 14.05], [-3.99, 1.31, 14.05], [-1.83, 2.8, 14.05], [-4.97, 2.87, 14.83], [-2.48, 1.43, 15.75], [-5.82, 4.11, 16.53], [-3.46, 2.99, 16.53], [-5.62, 1.5, 16.53], [-4.97, 0.0, 17.44], [-4.97, 2.87, 17.74], [-6.59, 3.05, 18.65], [-3.99, 4.18, 18.65], [-4.32, 1.37, 18.65], [-2.48, 1.44, 19.29], [-2.51, 4.3, 20.3], [-3.39, 2.69, 21.16], [-1.02, 1.54, 21.11], [-3.2, -0.01, 21.22], [-5.01, 2.84, 22.07], [-2.53, 1.41, 22.23], [-4.09, 1.64, 23.3], [-6.51, 2.69, 23.29], [-4.43, 4.26, 23.33], [-4.96, 0.03, 23.96], [-4.96, -0.0, 7.05], [-5.87, -1.62, 7.33], [-3.43, 5.9, 7.32], [-5.59, 4.32, 7.32], [-0.0, 2.87, 8.28], [-4.97, 5.73, 8.44], [-6.58, -2.7, 9.43], [-1.53, 2.75, 9.43], [-6.78, -0.05, 9.43], [-4.96, -0.0, 10.25], [-7.45, -1.43, 11.15], [-3.34, 5.55, 11.94], [-5.94, 4.42, 11.94], [-5.62, -1.37, 11.94], [-4.97, 5.73, 12.84], [-4.97, -0.0, 13.14], [-4.11, 4.49, 14.05], [-6.47, -2.99, 14.05], [-4.32, -1.5, 14.05], [-0.0, 2.87, 14.83], [-4.97, 5.73, 15.75], [-0.86, 4.11, 16.53], [-5.94, -1.31, 16.53], [-0.65, 1.5, 16.53], [-7.45, 4.3, 17.44], [-0.0, 2.87, 17.74], [-1.62, 3.05, 18.65], [-6.47, -0.12, 18.65], [-6.8, -2.93, 18.65], [-4.97, -2.87, 19.31], [-4.98, -0.01, 20.29], [-5.86, -1.6, 21.13], [-3.47, 5.83, 21.19], [-5.63, 4.3, 21.11], [-0.03, 2.81, 22.08], [-5.03, -2.9, 22.23], [-6.61, -2.74, 23.13], [-1.56, 2.63, 23.32], [-6.85, -0.04, 23.33], [-0.01, -0.0, 23.95], [-7.45, 4.3, 7.05], [-0.91, 6.98, 7.33], [-5.92, 1.6, 7.32], [-0.62, 4.32, 7.32], [-2.48, 7.17, 8.28], [-0.0, 5.73, 8.44], [-1.62, 5.9, 9.43], [-4.01, -1.55, 9.43], [-1.82, -0.05, 9.43], [-7.45, 4.3, 10.25], [-2.48, -1.43, 11.15], [-5.82, 1.25, 11.94], [-0.97, 4.42, 11.94], [-0.65, 7.23, 11.94], [-7.45, 1.43, 12.84], [-0.0, 8.6, 13.14], [-6.59, 0.19, 14.05], [-1.51, 5.61, 14.05], [-6.8, 2.8, 14.05], [-2.48, 7.17, 14.83], [0.0, 5.73, 15.75], [-3.34, -0.19, 16.53], [-0.97, 7.29, 16.53], [-3.13, 5.8, 16.53], [-2.48, 4.3, 17.44], [-2.48, 7.17, 17.74], [-4.11, -1.25, 18.65], [-1.51, -0.12, 18.65], [-1.83, 5.67, 18.65], [-7.44, 1.43, 19.31], [-0.03, 8.58, 20.3], [-0.91, 7.0, 21.22], [-5.97, 1.52, 21.17], [-0.69, 4.31, 21.19], [-2.52, 7.12, 22.17], [-0.06, 5.71, 22.29], [-1.65, 5.83, 23.28], [-4.08, -1.64, 23.34], [-1.91, -0.0, 23.34], [-2.56, 4.18, 23.95], [-2.82, -0.63, 39.03], [-0.02, 8.51, 38.41], [-0.95, 6.9, 36.83], [-5.61, 3.14, 36.12], [-0.95, 6.9, 33.83], [-1.88, 0.99, 33.14], [-6.54, 1.52, 31.54], [-0.02, 8.51, 30.85], [-2.81, -0.62, 28.55], [-0.02, 8.51, 27.89], [-0.9, 6.95, 26.3], [-5.43, 3.04, 25.4], [-4.68, 4.75, 39.03], [-1.88, 5.29, 38.41], [-2.81, 3.67, 36.83], [-0.02, 4.21, 36.12], [-2.81, 3.67, 33.83], [-3.74, 6.36, 33.14], [-0.95, 2.6, 31.54], [-1.88, 5.29, 30.85], [-4.68, 4.73, 28.53], [-1.86, 5.32, 27.9], [-2.78, 3.74, 26.39], [-0.02, 4.16, 25.57], [-0.95, 2.6, 39.03], [-5.61, -1.16, 38.41], [-6.54, -2.78, 36.83], [-3.74, 6.36, 36.12], [-6.53, -2.78, 33.83], [-0.02, 4.21, 33.14], [-4.67, 4.75, 31.54], [-5.6, -1.16, 30.85], [-0.96, 2.59, 28.54], [-5.63, -1.2, 27.9], [-6.58, -2.88, 26.23], [-3.76, 6.37, 25.57], [-6.54, 1.52, 39.03], [-3.75, 2.06, 38.41], [-4.68, 0.45, 36.83], [-1.88, 0.98, 36.12], [-4.67, 0.45, 33.83], [-5.6, 3.14, 33.14], [-2.81, -0.63, 31.54], [-3.74, 2.06, 30.85], [-6.53, 1.53, 28.54], [-3.75, 2.06, 27.9], [-4.71, 0.38, 26.39], [-2.03, 1.07, 25.5]], "relaxed_positions_A": [[-2.48, 4.3, 7.05], [-3.39, 2.68, 7.33], [-0.95, 1.6, 7.32], [-3.11, 0.02, 7.32], [-4.97, 2.87, 8.28], [-2.48, 1.43, 8.44], [-4.1, 1.6, 9.43], [-6.5, 2.75, 9.43], [-4.3, 4.25, 9.43], [-2.48, 4.3, 10.25], [-4.97, 2.87, 11.15], [-0.86, 1.25, 11.94], [-3.46, 0.12, 11.94], [-3.13, 2.93, 11.94], [-2.48, 1.43, 12.84], [-2.48, 4.3, 13.14], [-1.62, 0.19, 14.05], [-3.99, 1.31, 14.05], [-1.83, 2.8, 14.05], [-4.97, 2.87, 14.83], [-2.48, 1.43, 15.75], [-5.82, 4.11, 16.53], [-3.46, 2.99, 16.53], [-5.62, 1.5, 16.53], [-4.97, 0.0, 17.44], [-4.97, 2.87, 17.74], [-6.59, 3.05, 18.65], [-3.99, 4.18, 18.65], [-4.32, 1.37, 18.65], [-2.48, 1.44, 19.36], [-2.51, 4.29, 20.36], [-3.4, 2.67, 21.13], [-1.04, 1.54, 21.09], [-3.19, -0.02, 21.19], [-5.01, 2.83, 22.07], [-2.54, 1.4, 22.24], [-4.11, 1.61, 23.25], [-6.52, 2.68, 23.27], [-4.43, 4.23, 23.29], [-4.96, 0.02, 24.03], [-4.96, -0.0, 7.05], [-5.87, -1.62, 7.33], [-3.43, 5.9, 7.32], [-5.59, 4.32, 7.32], [-0.0, 2.87, 8.28], [-4.97, 5.73, 8.44], [-6.58, -2.7, 9.43], [-1.53, 2.75, 9.43], [-6.78, -0.05, 9.43], [-4.96, -0.0, 10.25], [-7.45, -1.43, 11.15], [-3.34, 5.55, 11.94], [-5.94, 4.42, 11.94], [-5.62, -1.37, 11.94], [-4.97, 5.73, 12.84], [-4.97, 0.0, 13.14], [-4.11, 4.49, 14.05], [-6.47, -2.99, 14.05], [-4.32, -1.5, 14.05], [0.0, 2.87, 14.83], [-4.97, 5.73, 15.75], [-0.86, 4.11, 16.53], [-5.94, -1.31, 16.53], [-0.65, 1.5, 16.53], [-7.45, 4.3, 17.44], [0.0, 2.87, 17.74], [-1.62, 3.05, 18.65], [-6.47, -0.12, 18.65], [-6.8, -2.93, 18.65], [-4.97, -2.87, 19.38], [-4.99, -0.03, 20.35], [-5.87, -1.61, 21.13], [-3.49, 5.83, 21.17], [-5.64, 4.3, 21.1], [-0.04, 2.81, 22.1], [-5.04, -2.91, 22.26], [-6.64, -2.78, 23.11], [-1.58, 2.62, 23.29], [-6.86, -0.06, 23.32], [-0.03, -0.04, 24.02], [-7.45, 4.3, 7.05], [-0.91, 6.98, 7.33], [-5.92, 1.6, 7.32], [-0.62, 4.32, 7.32], [-2.48, 7.17, 8.28], [-0.0, 5.73, 8.44], [-1.62, 5.9, 9.43], [-4.01, -1.55, 9.43], [-1.82, -0.05, 9.43], [-7.45, 4.3, 10.25], [-2.48, -1.43, 11.15], [-5.82, 1.25, 11.94], [-0.97, 4.42, 11.94], [-0.65, 7.23, 11.94], [-7.45, 1.43, 12.84], [0.0, 8.6, 13.14], [-6.59, 0.19, 14.05], [-1.51, 5.61, 14.05], [-6.8, 2.8, 14.05], [-2.48, 7.17, 14.83], [0.0, 5.73, 15.75], [-3.34, -0.19, 16.53], [-0.97, 7.29, 16.53], [-3.13, 5.8, 16.53], [-2.48, 4.3, 17.44], [-2.48, 7.17, 17.74], [-4.11, -1.25, 18.65], [-1.51, -0.12, 18.65], [-1.83, 5.67, 18.65], [-7.44, 1.43, 19.38], [-0.04, 8.57, 20.36], [-0.91, 6.98, 21.19], [-5.99, 1.52, 21.14], [-0.69, 4.3, 21.17], [-2.53, 7.12, 22.17], [-0.06, 5.69, 22.31], [-1.67, 5.81, 23.24], [-4.09, -1.64, 23.32], [-1.92, -0.02, 23.32], [-2.57, 4.16, 24.01], [-2.8, -0.6, 39.09], [-0.01, 8.54, 38.47], [-0.94, 6.92, 36.88], [-5.59, 3.16, 36.17], [-0.93, 6.92, 33.89], [-1.86, 1.01, 33.19], [-6.52, 1.55, 31.59], [-0.0, 8.54, 30.9], [-2.79, -0.59, 28.61], [0.0, 8.53, 27.92], [-0.89, 6.97, 26.32], [-5.42, 3.07, 25.43], [-4.66, 4.77, 39.09], [-1.87, 5.31, 38.47], [-2.8, 3.7, 36.88], [-0.0, 4.24, 36.17], [-2.79, 3.7, 33.89], [-3.73, 6.39, 33.19], [-0.93, 2.62, 31.59], [-1.86, 5.31, 30.9], [-4.67, 4.76, 28.58], [-1.84, 5.35, 27.95], [-2.78, 3.74, 26.44], [-0.01, 4.21, 25.62], [-0.94, 2.62, 39.09], [-5.59, -1.14, 38.47], [-6.52, -2.75, 36.88], [-3.73, 6.39, 36.17], [-6.52, -2.75, 33.89], [-0.0, 4.24, 33.19], [-4.66, 4.77, 31.59], [-5.59, -1.14, 30.9], [-0.93, 2.6, 28.59], [-5.61, -1.18, 27.94], [-6.54, -2.81, 26.3], [-3.71, 6.4, 25.61], [-6.52, 1.55, 39.09], [-3.73, 2.09, 38.47], [-4.66, 0.47, 36.88], [-1.87, 1.01, 36.17], [-4.66, 0.47, 33.89], [-5.59, 3.16, 33.19], [-2.8, -0.6, 31.59], [-3.73, 2.09, 30.9], [-6.51, 1.56, 28.6], [-3.73, 2.08, 27.95], [-4.68, 0.43, 26.43], [-2.0, 1.09, 25.52]], "largest_force_eV_per_A": 0.052}, "notes_on_the_results": {"warnings": ["The Fermi level has reached r²SCAN's own conduction band, whose carriers hold it back, so the barriers are less sure. The edges are read just behind the relaxed atoms.", "A negative barrier's size isn't reliable, since the edges were corrected after the charge had settled, and the k-mesh misses the band's extremum. It means that there is little or no barrier, and that the other is about the gap."]}, "run_times": ["structure search with the learned potential PET-MAD and D3 (168 atoms): 315 s on 16 vCPUs (AMD EPYC).", "r²SCAN+rVV10 potentials and edges of a bulk crystal in our DFT code (10 atoms): 5 s on 16 vCPUs (AMD EPYC).", "HSE06 band edges of a bulk crystal in our DFT code (10 atoms): 26 s on 16 vCPUs (Intel Xeon).", "r²SCAN+rVV10 relaxation of a slab in our DFT code, 2 runs (48 to 168 atoms): 101 to 1,239 s each on 16 vCPUs (AMD EPYC, Intel Xeon).", "r²SCAN+rVV10 single point of a slab in our DFT code, 2 runs (120 to 168 atoms): 123 to 271 s each on 16 vCPUs (AMD EPYC).", "r²SCAN+rVV10 relaxation of a slab in our DFT code (120 atoms): 52 s on 16 vCPUs (AMD EPYC).", "r²SCAN+rVV10 single point of a slab in our DFT code (48 atoms): 47 s on 16 vCPUs (AMD EPYC)."]}